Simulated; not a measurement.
{"material": "Fm-3m AcH₂(110) on Imma Zn₂SnO₄(010) [spinel (110)]", "family": "metals on semiconductors and insulators", "design": {"substrate": "Zn2SnO4", "film": "AcH2", "fit": 1}, "method": "One abrupt interface between two stoichiometric slabs in vacuum, at 0 K, with the film strained to the substrate. Indices are on the axes of each space group's standard setting. Each crystal was relaxed beforehand in r²SCAN+rVV10 in VASP. The learned potential PET-MAD ranked its faces and endings, and with D3 chose the arrangement, and but for magnetic metals and some other magnets set the film's thinning and inner displacements and each slab's far face, which DFT holds as they are. r²SCAN+rVV10 in our DFT code (PAW, 480 eV, dipole correction) relaxed up to 6 Å on each side of the interface, and the same atoms of each slab alone, for up to three pairs of endings. The values are those of the pair with the highest work of separation less the cost of its two cuts, which is the potential's less what the bare slabs gain in DFT. Band edges are those of the unstrained bulk crystals in HSE06, plus any spin–orbit shift from r²SCAN in VASP, lined up by the atoms' potentials in each slab's middle, and followed to the interface along any field there.", "check_against_measurements": {"summary": "The barriers were compared with published measurements on 249 pairs, whatever face was measured and with a pair's two barriers related by its measured gap, and were 0.45 eV off for electrons and 0.53 for holes (root mean square), with the largest misses on wide gaps. Their differences between two substrates under one metal beat predicting none, though for electrons only narrowly without the gaps of over 5 eV, but those between two metals on one substrate didn't: they were 0.44 eV off against 0.38, though 70% of those measured at 0.2 eV or more had the right sign. The works were compared with those of 62 pairs, mostly from liquid drops on ceramics or glass and then raised by 28% (the median by which the solid metals' calculated surface energies exceed their liquids' measured surface tensions), and were 0.76 J/m² too high on average, most of all on nitrides, SiC and diamond, and their differences were worse than predicting none (1.04 against 0.54 J/m²). The dipole is unchecked. Where two metals' barriers were calculated to differ by 0.65 eV or more, the measured difference was typically a third of that, so a ranking of metals is the calculation's, and may not hold in real contacts. The 25 electron barriers that were calculated at 0.6 eV or less, with 1.5 eV or more for holes, were 0.5 eV too low on average. About a fifth of the library was added after this comparison: most of its magnets, ordered alloys and semimetals, every crystal of over 24 atoms, and those with Pr, Nd or a noble gas. Eleven electron barriers with those metals, seven of them Cr's, were then 0.77 eV off, or 0.43 without Cr on BN, which was 2.2 eV too low. Three more were stopped unfinished.", "properties": {"electron barrier": {"bar": "missed, with an error in a change of substrate of 0.63 eV, against a bar of 0.40 and 1.31 for predicting no change", "least_change_taken_as_resolved": "0.65 eV"}, "hole barrier": {"bar": "missed, with an error in a change of substrate of 0.80 eV, against a bar of 0.40 and 1.71 for predicting no change", "least_change_taken_as_resolved": "0.8 eV"}}, "failed": {"a barrier's change between two metals on one substrate": "an error of 0.44 eV, against a bar of 0.40 and 0.38 for predicting no change", "work of separation": "an error in a change of 1.04 J/m², against a bar of 0.45 and 0.54 for predicting no change"}}, "known_limit": "Against measurements of liquid metals on crystals with a gap, this method's works of separation did worse than predicting no change. They are those of ideal, clean faces, and can be many times the measured ones, above all on diamond, SiC and nitrides. Our DFT code often warns that a k-mesh, which is shifted off Γ, lacks the crystal's symmetry. For 107 bulk crystals with that warning, the HSE06 gaps were within 0.1 eV of VASP's. Its effect on the slabs is untested.", "warnings": ["Zn₂SnO₄ is a small ordered cell, which stands for a crystal whose mixed atoms are usually disordered. Its gap and band edges may differ from a random one's by a few tenths of an eV.", "Nothing tests how far the two crystals would react in time, or whether this interface could be grown. Other faces, endings or oxygen contents can give very different values."], "caution": "Some of these results are doubtful; see the notes after them.", "substrate": {"formula": "Zn2SnO4", "space_group": "Imma", "lattice_lengths_A": [5.984, 6.236, 8.66], "face": "(010)", "cells_in_the_ending": 1, "outer_planes_before_relaxing": "Sn₂O₄, Zn₄O₄ at 1.7 Å", "on_the_relaxed_bare_face": "each element's outermost atom lies at a depth of 0.0 Å for O, 0.2 Å for Sn and 1.5 Å for Zn", "hse06_gap_eV": 2.82, "r2scan_rvv10_gap_without_spin_orbit_coupling_eV": 1.53, "spin_orbit_coupling_included": true, "bare_ionisation_energy_eV": 7.07, "bare_electron_affinity_eV": 4.26}, "film": {"formula": "AcH2", "space_group": "Fm-3m", "lattice_lengths_A": [5.901, 5.901, 5.901], "face": "(110)", "cells_in_the_ending": 1, "outer_planes_before_relaxing": "AcH₂, AcH₂ at 2.1 Å", "on_the_relaxed_bare_face": "each element's outermost atom lies at a depth of 0.0 Å for H and 0.1 Å for Ac", "note": "The lattice lengths are the unstrained crystal's, and the bare levels the strained film's.", "bare_work_function_eV": 1.82}, "fit": "2 cells of AcH₂(110) on 1 of Zn₂SnO₄(010), with [001] along [100], in 51.8 Å² and 148 atoms; the film is strained by +3.8% and +1.4% in the plane and −1.1% along its normal", "values": {"electron_barrier_eV": 0.63, "hole_barrier_eV": 2.19, "work_of_separation_J_per_m2": 3.23, "shortest_distance_across_A": 2.17, "interface_dipole_eV": -3.07}, "standard_errors": {}, "definitions": {"electron_barrier_eV": "The substrate's conduction edge less the Fermi level.", "hole_barrier_eV": "The Fermi level less the substrate's valence edge.", "work_of_separation_J_per_m2": "The energy to part the interface into two relaxed slabs, with the film still strained.", "shortest_distance_across_A": "The shortest distance between an atom of the substrate and one of the film.", "interface_dipole_eV": "How far joining raises the film's levels against the substrate's, from where a common vacuum level puts them."}, "search": ["the learned potential PET-MAD, with D3's dispersion, relaxed 32 placings of 2 pairs of endings, and has a work of separation of 3.26 J/m² for this one", "Zn₂SnO₄ ends, before relaxing and in one cell of its face, in Sn₂O₄, Zn₄O₄ at 1.7 Å", "AcH₂ ends, before relaxing and in one cell of its face, in AcH₂, AcH₂ at 2.1 Å", "Zn₂SnO₄'s indices are on its ordered cell's axes, and its (010) is the (110) face of its parent spinel"], "other_endings": ["in the same DFT with Zn₂SnO₄ ending in Zn₄O₄, Sn₂O₄ at 1.6 Å, which ranks 1.49 J/m² behind: electron barrier −0.48 eV, hole barrier 3.30 eV, dipole −2.03 eV and work of separation 1.74 J/m², with a bare ionisation energy of 7.14 eV for Zn₂SnO₄ and H–Zn nearest across (its joined cell's furthest atom, of Zn, moved 1.36 Å; less sure, for charge in r²SCAN's own bands, a negative barrier and a rearranged joined cell)"], "bonding": "shortest distance across 2.17 Å (Ac–O, the film's atom first); contacts within 1.17 times their covalent radii and 0.7 Å of both atoms' shortest: Ac–O 7.7 per nm² at 2.17–2.39 Å, Ac–Sn 1.9 per nm² at 3.80 Å", "structure": {"cell_A": [[5.984, 0.0, 0.0], [0.0, 8.66, 0.0], [0.0, 0.0, 50.4]], "symbols": "Zn Zn Zn Zn O O O O O O Sn Sn O O Zn Zn Zn Zn O O O O O O Sn Sn O O Zn Zn Zn Zn O O O O O O Sn Sn O O Zn Zn Zn Zn O O O O O O Sn Sn O O Zn Zn Zn Zn O O O O O O Sn Sn O O Zn Zn Zn Zn O O O O O O Sn Sn O O Zn Zn Zn Zn O O O O O O Sn Sn O O Zn Zn Zn Zn O O O O O O Sn Sn O O Ac H H Ac H H Ac H H Ac H H Ac H H Ac H H Ac H H Ac H H Ac H H Ac H H Ac H H Ac H H", "substrate_atoms": 112, "positions_from_the_learned_potential_A": [[1.5, 6.5, 7.88], [4.49, 6.49, 7.88], [0.0, 3.57, 8.08], [2.99, 0.75, 8.08], [1.45, 8.42, 7.65], [1.54, 4.57, 7.65], [4.53, 8.42, 7.65], [4.45, 4.57, 7.65], [2.99, 6.36, 9.2], [0.0, 6.63, 9.2], [2.99, 4.29, 9.04], [0.0, 0.03, 9.04], [2.99, 2.26, 9.22], [5.98, 2.07, 9.22], [4.49, 2.16, 10.74], [1.5, 2.16, 10.74], [2.99, 7.51, 10.77], [0.0, 5.48, 10.77], [4.38, 4.27, 10.69], [4.59, 0.06, 10.68], [1.6, 4.27, 10.68], [1.39, 0.06, 10.68], [5.98, 2.04, 12.16], [2.99, 2.29, 12.16], [0.0, 0.0, 12.24], [2.99, 4.33, 12.24], [0.0, 6.62, 12.35], [2.99, 6.37, 12.35], [1.5, 6.49, 13.8], [4.49, 6.49, 13.8], [0.0, 3.11, 13.8], [2.99, 1.22, 13.8], [1.4, 8.65, 13.8], [1.59, 4.34, 13.8], [4.59, 8.65, 13.8], [4.39, 4.34, 13.8], [2.99, 6.37, 15.26], [5.98, 6.62, 15.26], [2.99, 4.33, 15.36], [5.98, 0.0, 15.36], [2.99, 2.29, 15.47], [5.98, 2.04, 15.47], [4.49, 2.16, 16.92], [1.5, 2.16, 16.92], [2.99, 7.44, 16.92], [0.0, 5.55, 16.92], [4.39, 4.32, 16.92], [4.59, 0.01, 16.92], [1.59, 4.32, 16.92], [1.4, 0.01, 16.92], [0.0, 2.04, 18.37], [2.99, 2.29, 18.37], [0.0, 0.0, 18.48], [2.99, 4.33, 18.48], [5.98, 6.62, 18.59], [2.99, 6.37, 18.59], [1.5, 6.49, 20.04], [4.49, 6.49, 20.04], [5.98, 3.11, 20.04], [2.99, 1.22, 20.04], [1.4, 8.65, 20.04], [1.59, 4.34, 20.04], [4.59, 8.65, 20.04], [4.39, 4.34, 20.04], [2.99, 6.37, 21.49], [5.98, 6.62, 21.49], [2.99, 4.33, 21.6], [0.0, 0.0, 21.6], [2.99, 2.29, 21.7], [0.0, 2.04, 21.7], [4.49, 2.16, 23.16], [1.5, 2.16, 23.16], [2.99, 7.44, 23.16], [0.0, 5.55, 23.16], [4.39, 4.32, 23.16], [4.59, 0.01, 23.16], [1.59, 4.32, 23.16], [1.4, 0.01, 23.16], [0.0, 2.04, 24.61], [2.99, 2.29, 24.61], [0.0, 0.0, 24.72], [2.99, 4.33, 24.72], [0.0, 6.62, 24.82], [2.99, 6.37, 24.82], [1.48, 6.5, 26.24], [4.49, 6.5, 26.22], [0.0, 3.1, 26.26], [2.99, 1.22, 26.26], [1.39, 8.66, 26.3], [1.59, 4.33, 26.27], [4.59, 8.66, 26.28], [4.39, 4.33, 26.29], [2.98, 6.34, 27.64], [5.97, 6.63, 27.68], [2.98, 4.32, 27.84], [5.98, 0.01, 27.88], [2.99, 2.3, 27.95], [0.01, 2.06, 27.92], [4.49, 2.07, 29.34], [1.48, 2.14, 29.38], [3.2, 7.55, 29.06], [5.86, 5.5, 29.23], [4.2, 4.47, 29.55], [4.64, 0.06, 29.39], [1.48, 4.34, 29.35], [1.55, 0.03, 29.31], [0.07, 2.1, 30.78], [3.01, 2.35, 30.84], [1.2, 8.17, 31.24], [2.62, 4.46, 31.01], [0.04, 6.52, 30.87], [2.82, 6.84, 30.94], [1.61, 0.16, 42.7], [2.95, 6.65, 42.74], [0.26, 6.65, 42.75], [4.6, 6.65, 40.81], [0.08, 0.16, 40.8], [3.13, 0.16, 40.8], [1.61, 0.16, 38.72], [3.06, 6.65, 38.76], [0.15, 6.65, 38.76], [4.61, 6.63, 36.67], [0.08, 0.16, 36.78], [3.15, 0.16, 36.72], [1.6, 0.13, 34.72], [2.94, 6.67, 34.71], [0.27, 6.57, 34.7], [4.54, 6.63, 32.56], [4.99, 0.05, 34.57], [3.27, 0.12, 32.85], [1.61, 4.49, 42.7], [2.95, 2.32, 42.74], [0.26, 2.32, 42.75], [4.6, 2.32, 40.81], [0.08, 4.49, 40.8], [3.13, 4.49, 40.8], [1.61, 4.49, 38.72], [3.06, 2.32, 38.76], [0.15, 2.33, 38.76], [4.6, 2.35, 36.69], [0.11, 4.48, 36.71], [3.11, 4.49, 36.79], [1.65, 4.45, 34.67], [2.97, 2.26, 34.71], [0.26, 2.33, 34.7], [4.69, 2.17, 32.46], [5.98, 4.42, 32.83], [4.29, 4.54, 34.73]], "relaxed_positions_A": [[1.5, 6.5, 7.88], [4.49, 6.49, 7.88], [0.0, 3.57, 8.08], [2.99, 0.75, 8.08], [1.45, 8.42, 7.65], [1.54, 4.57, 7.65], [4.53, 8.42, 7.65], [4.45, 4.57, 7.65], [2.99, 6.36, 9.2], [0.0, 6.63, 9.2], [2.99, 4.29, 9.04], [0.0, 0.03, 9.04], [2.99, 2.26, 9.22], [5.98, 2.07, 9.22], [4.49, 2.16, 10.74], [1.5, 2.16, 10.74], [2.99, 7.51, 10.77], [0.0, 5.48, 10.77], [4.38, 4.27, 10.69], [4.59, 0.06, 10.68], [1.6, 4.27, 10.68], [1.39, 0.06, 10.68], [5.98, 2.04, 12.16], [2.99, 2.29, 12.16], [0.0, 0.0, 12.24], [2.99, 4.33, 12.24], [0.0, 6.62, 12.35], [2.99, 6.37, 12.35], [1.5, 6.49, 13.8], [4.49, 6.49, 13.8], [0.0, 3.11, 13.8], [2.99, 1.22, 13.8], [1.4, 8.65, 13.8], [1.59, 4.34, 13.8], [4.59, 8.65, 13.8], [4.39, 4.34, 13.8], [2.99, 6.37, 15.26], [5.98, 6.62, 15.26], [2.99, 4.33, 15.36], [5.98, 0.0, 15.36], [2.99, 2.29, 15.47], [5.98, 2.04, 15.47], [4.49, 2.16, 16.92], [1.5, 2.16, 16.92], [2.99, 7.44, 16.92], [0.0, 5.55, 16.92], [4.39, 4.32, 16.92], [4.59, 0.01, 16.92], [1.59, 4.32, 16.92], [1.4, 0.01, 16.92], [0.0, 2.04, 18.37], [2.99, 2.29, 18.37], [0.0, 0.0, 18.48], [2.99, 4.33, 18.48], [5.98, 6.62, 18.59], [2.99, 6.37, 18.59], [1.5, 6.49, 20.04], [4.49, 6.49, 20.04], [5.98, 3.11, 20.04], [2.99, 1.22, 20.04], [1.4, 8.65, 20.04], [1.59, 4.34, 20.04], [4.59, 8.65, 20.04], [4.39, 4.34, 20.04], [2.99, 6.37, 21.49], [5.98, 6.62, 21.49], [2.99, 4.33, 21.6], [0.0, 0.0, 21.6], [2.99, 2.29, 21.7], [0.0, 2.04, 21.7], [4.49, 2.16, 23.16], [1.5, 2.16, 23.16], [2.99, 7.44, 23.16], [0.0, 5.55, 23.16], [4.39, 4.32, 23.16], [4.59, 0.01, 23.16], [1.59, 4.32, 23.16], [1.4, 0.01, 23.16], [0.0, 2.04, 24.61], [2.99, 2.29, 24.61], [0.0, 0.0, 24.72], [2.99, 4.33, 24.72], [0.0, 6.62, 24.82], [2.99, 6.37, 24.82], [1.48, 6.5, 26.25], [4.49, 6.5, 26.23], [-0.0, 3.11, 26.25], [2.99, 1.21, 26.27], [1.39, 8.66, 26.29], [1.59, 4.34, 26.27], [4.59, 8.66, 26.27], [4.38, 4.33, 26.29], [2.98, 6.34, 27.64], [5.96, 6.64, 27.68], [2.97, 4.32, 27.84], [5.98, 0.02, 27.88], [2.99, 2.3, 27.95], [0.02, 2.07, 27.9], [4.51, 2.11, 29.34], [1.49, 2.12, 29.38], [3.21, 7.55, 29.08], [5.84, 5.5, 29.24], [4.19, 4.45, 29.53], [4.63, 0.09, 29.36], [1.48, 4.35, 29.34], [1.54, 0.02, 29.31], [0.06, 2.16, 30.75], [2.99, 2.35, 30.86], [1.2, 8.13, 31.23], [2.61, 4.42, 31.0], [0.05, 6.47, 30.91], [2.84, 6.88, 30.96], [1.61, 0.14, 42.74], [2.95, 6.63, 42.78], [0.26, 6.63, 42.79], [4.6, 6.63, 40.85], [0.08, 0.14, 40.84], [3.14, 0.14, 40.84], [1.61, 0.14, 38.76], [3.06, 6.63, 38.8], [0.15, 6.64, 38.8], [4.6, 6.61, 36.68], [0.09, 0.14, 36.82], [3.15, 0.14, 36.75], [1.59, 0.13, 34.73], [2.9, 6.67, 34.77], [0.3, 6.58, 34.72], [4.54, 6.59, 32.62], [5.03, 0.05, 34.61], [3.24, 0.09, 32.95], [1.61, 4.47, 42.74], [2.95, 2.3, 42.78], [0.26, 2.3, 42.79], [4.6, 2.3, 40.85], [0.08, 4.47, 40.84], [3.14, 4.47, 40.84], [1.61, 4.47, 38.76], [3.06, 2.3, 38.8], [0.15, 2.31, 38.8], [4.6, 2.33, 36.69], [0.12, 4.47, 36.73], [3.11, 4.46, 36.82], [1.64, 4.45, 34.68], [2.95, 2.27, 34.74], [0.29, 2.33, 34.74], [4.72, 2.12, 32.48], [5.96, 4.38, 32.89], [4.25, 4.6, 34.78]], "largest_force_eV_per_A": 0.062}, "notes_on_the_results": {"warnings": ["The joined cell has rearranged, moving an atom of Sn in Zn₂SnO₄ by 1.3 Å and an atom of H in AcH₂ by 2.4 Å, and another search could end elsewhere.", "In the joined cell, through much of the slab of AcH₂, some distances between neighbours have changed by about 1.1 Å beyond any strain, so it may no longer have the structure that is named."]}, "run_times": ["structure search with the learned potential PET-MAD and D3 (148 atoms): 416 s on 16 vCPUs (Intel Xeon).", "r²SCAN+rVV10 potentials and edges of a bulk crystal in our DFT code (14 atoms): 10 s on 16 vCPUs (AMD EPYC).", "HSE06 band edges of a bulk crystal in our DFT code (14 atoms): 15 s on 16 vCPUs (AMD EPYC).", "r²SCAN+rVV10 relaxation of a slab in our DFT code, 4 runs (36 to 148 atoms): 122 to 4,075 s each on 16 vCPUs (Intel Xeon).", "r²SCAN+rVV10 single point of a slab in our DFT code, 3 runs (36 to 148 atoms): 57 to 5,363 s each on 16 vCPUs (AMD EPYC, Intel Xeon).", "r²SCAN+rVV10 relaxation of a slab in our DFT code, 2 runs (112 atoms): 157 to 163 s each on 16 vCPUs (AMD EPYC, Intel Xeon).", "r²SCAN+rVV10 single point of a slab in our DFT code, 2 runs (112 atoms): 137 to 330 s each on 16 vCPUs (Intel Xeon)."]}